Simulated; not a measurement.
{"material": "P6₃/mmc Zn(0001) on P4₂/mnm SnO₂(110)", "family": "metals on semiconductors and insulators", "design": {"substrate": "SnO2", "film": "Zn", "fit": 1}, "method": "One abrupt interface between two stoichiometric slabs in vacuum, at 0 K, with the film strained to the substrate. Indices are on the axes of each space group's standard setting. Each crystal was relaxed beforehand in r²SCAN+rVV10 in VASP. The learned potential PET-MAD ranked its faces and endings, and with D3 chose the arrangement, and but for magnetic metals and some other magnets set the film's thinning and inner displacements and each slab's far face, which DFT holds as they are. r²SCAN+rVV10 in our DFT code (PAW, 480 eV, dipole correction) relaxed up to 6 Å on each side of the interface, and the same atoms of each slab alone, for up to three pairs of endings. The values are those of the pair with the highest work of separation less the cost of its two cuts, which is the potential's less what the bare slabs gain in DFT. Band edges are those of the unstrained bulk crystals in HSE06, plus any spin–orbit shift from r²SCAN in VASP, lined up by the atoms' potentials in each slab's middle, and followed to the interface along any field there.", "check_against_measurements": {"summary": "The barriers were compared with published measurements on 249 pairs, whatever face was measured and with a pair's two barriers related by its measured gap, and were 0.45 eV off for electrons and 0.53 for holes (root mean square), with the largest misses on wide gaps. Their differences between two substrates under one metal beat predicting none, though for electrons only narrowly without the gaps of over 5 eV, but those between two metals on one substrate didn't: they were 0.44 eV off against 0.38, though 70% of those measured at 0.2 eV or more had the right sign. The works were compared with those of 62 pairs, mostly from liquid drops on ceramics or glass and then raised by 28% (the median by which the solid metals' calculated surface energies exceed their liquids' measured surface tensions), and were 0.76 J/m² too high on average, most of all on nitrides, SiC and diamond, and their differences were worse than predicting none (1.04 against 0.54 J/m²). The dipole is unchecked. Where two metals' barriers were calculated to differ by 0.65 eV or more, the measured difference was typically a third of that, so a ranking of metals is the calculation's, and may not hold in real contacts. The 25 electron barriers that were calculated at 0.6 eV or less, with 1.5 eV or more for holes, were 0.5 eV too low on average. About a fifth of the library was added after this comparison: most of its magnets, ordered alloys and semimetals, every crystal of over 24 atoms, and those with Pr, Nd or a noble gas. Eleven electron barriers with those metals, seven of them Cr's, were then 0.77 eV off, or 0.43 without Cr on BN, which was 2.2 eV too low. Three more were stopped unfinished.", "properties": {"electron barrier": {"bar": "missed, with an error in a change of substrate of 0.63 eV, against a bar of 0.40 and 1.31 for predicting no change", "least_change_taken_as_resolved": "0.65 eV"}, "hole barrier": {"bar": "missed, with an error in a change of substrate of 0.80 eV, against a bar of 0.40 and 1.71 for predicting no change", "least_change_taken_as_resolved": "0.8 eV"}}, "failed": {"a barrier's change between two metals on one substrate": "an error of 0.44 eV, against a bar of 0.40 and 0.38 for predicting no change", "work of separation": "an error in a change of 1.04 J/m², against a bar of 0.45 and 0.54 for predicting no change"}}, "warnings": ["Nothing tests how far the two crystals would react in time, or whether this interface could be grown. Other faces, endings or oxygen contents can give very different values."], "caution": "Some of these results are doubtful; see the notes after them.", "substrate": {"formula": "SnO2", "space_group": "P4_2/mnm", "lattice_lengths_A": [4.752, 4.752, 3.205], "face": "(110)", "cells_in_the_ending": 1, "outer_planes_before_relaxing": "O, Sn₂O₂ at 1.3 Å, O at 2.6 Å", "on_the_relaxed_bare_face": "each element's outermost atom lies at a depth of 0.0 Å for O and 1.2 Å for Sn", "hse06_gap_eV": 2.85, "r2scan_rvv10_gap_without_spin_orbit_coupling_eV": 1.75, "spin_orbit_coupling_included": true, "bare_ionisation_energy_eV": 9.12, "bare_electron_affinity_eV": 6.27}, "film": {"formula": "Zn", "space_group": "P6_3/mmc", "lattice_lengths_A": [2.628, 2.628, 4.727], "face": "(0001)", "cells_in_the_ending": 1, "outer_planes_before_relaxing": "Zn, Zn at 2.4 Å", "note": "The lattice lengths are the unstrained crystal's, and the bare levels the strained film's.", "bare_work_function_eV": 4.24}, "fit": "11 cells of Zn(0001) on 3 of SnO₂(110), with [5-4-10] along [1-10], in 64.6 Å² and 163 atoms; the film is strained by +2.7% and −4.4% in the plane and +2.2% along its normal", "values": {"electron_barrier_eV": -0.25, "hole_barrier_eV": 3.1, "work_of_separation_J_per_m2": 1.12, "shortest_distance_across_A": 1.95, "interface_dipole_eV": -1.78}, "standard_errors": {"electron_barrier_eV": 0.25, "hole_barrier_eV": 0.25, "interface_dipole_eV": 0.25}, "definitions": {"electron_barrier_eV": "The substrate's conduction edge less the Fermi level.", "hole_barrier_eV": "The Fermi level less the substrate's valence edge.", "work_of_separation_J_per_m2": "The energy to part the interface into two relaxed slabs, with the film still strained.", "shortest_distance_across_A": "The shortest distance between an atom of the substrate and one of the film.", "interface_dipole_eV": "How far joining raises the film's levels against the substrate's, from where a common vacuum level puts them.", "standard_errors": "Rough allowances for tied endings, a field in a slab, charge in r²SCAN's bands or a semimetal's gap on the k-mesh. They aren't statistical, and leave out the method's own error."}, "search": ["the learned potential PET-MAD, with D3's dispersion, relaxed 32 placings, and has a work of separation of 1.25 J/m² for this one", "SnO₂ ends, before relaxing and in one cell of its face, in O, Sn₂O₂ at 1.3 Å, O at 2.6 Å", "Zn ends, before relaxing and in one cell of its face, in Zn, Zn at 2.4 Å"], "other_endings": [], "bonding": "shortest distance across 1.95 Å (Zn–O, the film's atom first); contacts within 1.17 times their covalent radii and 0.7 Å of both atoms' shortest: Zn–O 4.6 per nm² at 1.95–2.00 Å, Zn–Sn 1.5 per nm² at 2.75 Å", "structure": {"cell_A": [[0.0, 6.72, 0.0], [-9.614, 0.0, 0.0], [0.0, 0.0, 44.8]], "symbols": "O Sn Sn O O O O Sn Sn O O O O Sn Sn O O O O Sn Sn O O O O Sn Sn O O O O Sn Sn O O O O Sn Sn O O O O Sn Sn O O O O Sn Sn O O O O Sn Sn O O O O Sn Sn O O O O Sn Sn O O O O Sn Sn O O O O Sn Sn O O O O Sn Sn O O O O Sn Sn O O O O Sn Sn O O O O Sn Sn O O O Zn Zn Zn Zn Zn Zn Zn Zn Zn Zn Zn Zn Zn Zn Zn Zn Zn Zn Zn Zn Zn Zn Zn Zn Zn Zn Zn Zn Zn Zn Zn Zn Zn Zn Zn Zn Zn Zn Zn Zn Zn Zn Zn Zn Zn Zn Zn Zn Zn Zn Zn Zn Zn Zn Zn", "substrate_atoms": 108, "positions_from_the_learned_potential_A": [[-6.41, 0.0, 6.69], [-6.41, 3.36, 8.13], [-4.81, 6.72, 7.86], [-4.81, 2.11, 7.87], [-4.81, 4.6, 7.86], [-6.41, 6.72, 9.31], [-6.41, 3.36, 10.12], [-6.41, 6.72, 11.35], [-4.81, 3.36, 11.44], [-4.81, 5.4, 11.4], [-4.81, 1.31, 11.4], [-6.41, 3.36, 12.7], [-6.41, 0.0, 13.45], [-6.41, 3.36, 14.75], [-4.81, 0.0, 14.75], [-4.81, 2.05, 14.75], [-4.81, 4.67, 14.75], [-6.41, 0.0, 16.06], [-6.41, 3.36, 16.81], [-6.41, 0.0, 18.11], [-4.81, 3.36, 18.11], [-4.81, 5.41, 18.11], [-4.81, 1.31, 18.11], [-6.41, 3.36, 19.42], [-6.41, 0.0, 20.17], [-6.41, 3.36, 21.45], [-4.78, 0.0, 21.48], [-4.81, 2.05, 21.51], [-4.81, 4.67, 21.5], [-6.44, 6.71, 22.73], [-6.42, 3.37, 23.54], [-6.42, 6.71, 24.69], [-4.82, 3.36, 24.87], [-4.9, 5.41, 24.97], [-4.91, 1.3, 24.93], [-6.45, 3.36, 26.15], [-3.21, 0.0, 6.69], [-3.21, 3.36, 8.13], [-1.6, 6.72, 7.86], [-1.6, 2.11, 7.87], [-1.6, 4.6, 7.86], [-3.2, 6.72, 9.31], [-3.21, 3.36, 10.12], [-3.2, 6.72, 11.35], [-1.6, 3.36, 11.44], [-1.6, 5.4, 11.4], [-1.6, 1.31, 11.4], [-3.2, 3.36, 12.7], [-3.2, 0.0, 13.45], [-3.2, 3.36, 14.75], [-1.6, 0.0, 14.75], [-1.6, 2.05, 14.75], [-1.6, 4.67, 14.75], [-3.2, 0.0, 16.06], [-3.2, 3.36, 16.81], [-3.2, 0.0, 18.11], [-1.6, 3.36, 18.11], [-1.6, 5.41, 18.11], [-1.6, 1.31, 18.11], [-3.2, 3.36, 19.42], [-3.2, 0.0, 20.17], [-3.21, 3.36, 21.46], [-1.63, 0.0, 21.48], [-1.6, 2.06, 21.52], [-1.6, 4.67, 21.51], [-3.21, 0.0, 22.89], [-3.22, 3.38, 23.55], [-3.2, 0.01, 25.06], [-1.58, 3.37, 24.8], [-1.51, 5.43, 24.95], [-1.5, 1.31, 24.93], [-3.16, 3.31, 26.13], [-0.0, 0.0, 6.69], [-0.0, 3.36, 8.13], [-8.01, 6.72, 7.86], [-8.01, 2.11, 7.87], [-8.01, 4.6, 7.86], [-9.61, 6.72, 9.31], [-0.0, 3.36, 10.12], [-0.0, 6.72, 11.35], [-8.01, 3.36, 11.44], [-8.01, 5.4, 11.4], [-8.01, 1.31, 11.4], [0.0, 3.36, 12.7], [0.0, 0.0, 13.45], [0.0, 3.36, 14.75], [-8.01, 0.0, 14.75], [-8.01, 2.05, 14.75], [-8.01, 4.67, 14.75], [0.0, 0.0, 16.06], [0.0, 3.36, 16.81], [0.0, 0.0, 18.11], [-8.01, 3.36, 18.11], [-8.01, 5.41, 18.11], [-8.01, 1.31, 18.11], [0.0, 3.36, 19.42], [0.0, 0.0, 20.17], [-9.61, 3.36, 21.44], [-8.01, 6.72, 21.38], [-8.01, 2.05, 21.5], [-8.01, 4.67, 21.49], [-9.58, 6.72, 22.72], [-9.58, 3.37, 23.52], [-9.6, 6.72, 24.68], [-8.01, 3.36, 24.84], [-8.02, 5.46, 25.02], [-8.01, 1.26, 25.01], [-9.6, 3.37, 26.11], [-7.72, 0.92, 38.11], [-6.53, 1.91, 35.69], [-7.72, 0.89, 33.35], [-6.57, 1.9, 31.13], [-7.8, 1.36, 28.76], [-9.47, 2.76, 38.11], [-8.28, 3.74, 35.69], [-9.47, 2.73, 33.35], [-8.23, 3.66, 30.26], [-9.58, 3.17, 27.99], [-8.6, 5.2, 38.11], [-7.41, 6.18, 35.69], [-8.6, 5.17, 33.35], [-7.48, 6.12, 31.07], [-8.68, 5.66, 28.64], [-2.48, 2.14, 38.11], [-1.29, 3.13, 35.69], [-2.48, 2.12, 33.35], [-1.43, 2.97, 30.15], [-2.8, 2.36, 27.79], [-1.6, 4.59, 38.11], [-0.42, 5.57, 35.69], [-1.6, 4.56, 33.35], [-0.4, 5.37, 31.1], [-1.72, 5.11, 28.7], [-0.73, 0.31, 38.11], [-9.16, 1.3, 35.69], [-0.73, 0.28, 33.35], [-9.23, 1.34, 31.12], [-0.86, 0.79, 28.64], [-5.1, 1.53, 38.11], [-3.91, 2.52, 35.69], [-5.1, 1.51, 33.35], [-3.9, 2.49, 31.04], [-5.14, 1.78, 28.77], [-4.23, 3.98, 38.11], [-3.04, 4.96, 35.69], [-4.23, 3.95, 33.35], [-2.99, 4.89, 31.12], [-4.25, 4.33, 28.79], [-3.35, 6.42, 38.11], [-2.16, 0.68, 35.69], [-3.35, 6.39, 33.35], [-2.15, 0.63, 31.02], [-3.53, 6.63, 27.79], [-6.85, 3.37, 38.11], [-5.66, 4.35, 35.69], [-6.85, 3.34, 33.35], [-5.69, 4.35, 31.04], [-6.74, 3.73, 28.01], [-5.97, 5.81, 38.11], [-4.79, 0.07, 35.69], [-5.98, 5.78, 33.35], [-4.73, 0.05, 30.88], [-6.09, 6.14, 28.65]], "relaxed_positions_A": [[-6.41, 0.0, 6.69], [-6.41, 3.36, 8.13], [-4.81, 6.72, 7.86], [-4.81, 2.11, 7.87], [-4.81, 4.6, 7.86], [-6.41, 6.72, 9.31], [-6.41, 3.36, 10.12], [-6.41, 6.72, 11.35], [-4.81, 3.36, 11.44], [-4.81, 5.4, 11.4], [-4.81, 1.31, 11.4], [-6.41, 3.36, 12.7], [-6.41, 0.0, 13.45], [-6.41, 3.36, 14.75], [-4.81, 0.0, 14.75], [-4.81, 2.05, 14.75], [-4.81, 4.67, 14.75], [-6.41, 0.0, 16.06], [-6.41, 3.36, 16.81], [-6.41, 0.0, 18.11], [-4.81, 3.36, 18.11], [-4.81, 5.41, 18.11], [-4.81, 1.31, 18.11], [-6.41, 3.36, 19.42], [-6.41, 0.0, 20.17], [-6.41, 3.35, 21.47], [-4.78, -0.01, 21.5], [-4.81, 2.04, 21.48], [-4.81, 4.66, 21.48], [-6.44, 6.7, 22.73], [-6.42, 3.33, 23.53], [-6.42, 6.67, 24.71], [-4.82, 3.31, 24.9], [-4.9, 5.36, 24.92], [-4.91, 1.27, 24.91], [-6.45, 3.33, 26.16], [-3.21, 0.0, 6.69], [-3.21, 3.36, 8.13], [-1.6, 6.72, 7.86], [-1.6, 2.11, 7.87], [-1.6, 4.6, 7.86], [-3.2, 6.72, 9.31], [-3.21, 3.36, 10.12], [-3.2, 6.72, 11.35], [-1.6, 3.36, 11.44], [-1.6, 5.4, 11.4], [-1.6, 1.31, 11.4], [-3.2, 3.36, 12.7], [-3.2, 0.0, 13.45], [-3.2, 3.36, 14.75], [-1.6, 0.0, 14.75], [-1.6, 2.05, 14.75], [-1.6, 4.67, 14.75], [-3.2, 0.0, 16.06], [-3.2, 3.36, 16.81], [-3.2, 0.0, 18.11], [-1.6, 3.36, 18.11], [-1.6, 5.41, 18.11], [-1.6, 1.31, 18.11], [-3.2, 3.36, 19.42], [-3.2, 0.0, 20.17], [-3.21, 3.35, 21.49], [-1.63, -0.01, 21.5], [-1.6, 2.04, 21.49], [-1.6, 4.66, 21.49], [-3.21, -0.02, 22.88], [-3.21, 3.34, 23.54], [-3.2, -0.04, 25.08], [-1.57, 3.32, 24.82], [-1.5, 5.37, 24.91], [-1.5, 1.26, 24.9], [-3.15, 3.24, 26.14], [-0.0, 0.0, 6.69], [-0.0, 3.36, 8.13], [-8.01, 6.72, 7.86], [-8.01, 2.11, 7.87], [-8.01, 4.6, 7.86], [-9.61, 6.72, 9.31], [-0.0, 3.36, 10.12], [-0.0, 6.72, 11.35], [-8.01, 3.36, 11.44], [-8.01, 5.4, 11.4], [-8.01, 1.31, 11.4], [0.0, 3.36, 12.7], [0.0, 0.0, 13.45], [0.0, 3.36, 14.75], [-8.01, 0.0, 14.75], [-8.01, 2.05, 14.75], [-8.01, 4.67, 14.75], [0.0, 0.0, 16.06], [0.0, 3.36, 16.81], [0.0, 0.0, 18.11], [-8.01, 3.36, 18.11], [-8.01, 5.41, 18.11], [-8.01, 1.31, 18.11], [0.0, 3.36, 19.42], [0.0, 0.0, 20.17], [-9.61, 3.35, 21.46], [-8.01, 6.71, 21.39], [-8.01, 2.04, 21.46], [-8.01, 4.66, 21.47], [-9.58, 6.7, 22.73], [-9.57, 3.33, 23.51], [-9.6, 6.67, 24.71], [-8.0, 3.31, 24.86], [-8.01, 5.41, 24.99], [-8.01, 1.22, 24.99], [-9.59, 3.31, 26.12], [-7.78, 1.13, 37.96], [-6.59, 2.12, 35.54], [-7.78, 1.1, 33.21], [-6.6, 2.12, 30.92], [-7.8, 1.24, 28.61], [-9.53, 2.97, 37.96], [-8.34, 3.95, 35.54], [-9.53, 2.94, 33.21], [-8.36, 3.92, 30.84], [-9.56, 3.05, 28.05], [-8.66, 5.41, 37.96], [-7.47, 6.39, 35.54], [-8.66, 5.38, 33.21], [-7.49, 6.38, 30.93], [-8.65, 5.47, 28.57], [-2.54, 2.35, 37.96], [-1.35, 3.34, 35.54], [-2.54, 2.33, 33.21], [-1.35, 3.29, 30.79], [-2.68, 2.43, 27.91], [-1.66, 4.8, 37.96], [-0.48, 5.78, 35.54], [-1.67, 4.77, 33.21], [-0.48, 5.77, 30.94], [-1.69, 4.89, 28.64], [-0.79, 0.52, 37.96], [-9.22, 1.5, 35.54], [-0.79, 0.49, 33.21], [-9.23, 1.52, 30.94], [-0.85, 0.66, 28.55], [-5.16, 1.74, 37.96], [-3.97, 2.73, 35.54], [-5.16, 1.71, 33.21], [-3.95, 2.72, 30.88], [-5.12, 1.74, 28.66], [-4.29, 4.19, 37.96], [-3.1, 5.17, 35.54], [-4.29, 4.16, 33.21], [-3.09, 5.16, 30.96], [-4.27, 4.29, 28.68], [-3.41, 6.63, 37.96], [-2.22, 0.89, 35.54], [-3.41, 6.6, 33.21], [-2.26, 0.87, 30.9], [-3.42, 6.64, 27.83], [-6.91, 3.58, 37.96], [-5.72, 4.56, 35.54], [-6.91, 3.55, 33.21], [-5.76, 4.55, 30.93], [-6.82, 3.63, 28.07], [-6.03, 6.02, 37.96], [-4.85, 0.28, 35.54], [-6.04, 5.99, 33.21], [-4.82, 0.27, 30.92], [-6.05, 6.07, 28.57]], "largest_force_eV_per_A": 0.037}, "notes_on_the_results": {"known_limit": "Against measurements of liquid metals on crystals with a gap, this method's works of separation did worse than predicting no change. They are those of ideal, clean faces, and can be many times the measured ones, above all on diamond, SiC and nitrides. ", "warnings": ["The Fermi level has reached r²SCAN's own conduction band, whose carriers hold it back, so the barriers are less sure. The edges are read just behind the relaxed atoms.", "A negative barrier's size isn't reliable, since the edges were corrected after the charge had settled, and the k-mesh misses the band's extremum. It means that there is little or no barrier, and that the other is about the gap."]}, "run_times": ["structure search with the learned potential PET-MAD and D3 (163 atoms): 649 s on 16 vCPUs (AMD EPYC).", "r²SCAN+rVV10 potentials and edges of a bulk crystal in our DFT code (6 atoms): 6 s on 16 vCPUs (Intel Xeon).", "HSE06 band edges of a bulk crystal in our DFT code (6 atoms): 5 s on 16 vCPUs (AMD EPYC).", "r²SCAN+rVV10 relaxation of a slab in our DFT code, 3 runs (55 to 163 atoms): 60 to 718 s each on 16 vCPUs (AMD EPYC).", "r²SCAN+rVV10 single point of a slab in our DFT code (163 atoms): 228 s on 60 vCPUs (Intel Xeon).", "r²SCAN+rVV10 single point of a slab in our DFT code, 2 runs (55 to 108 atoms): 59 to 133 s each on 16 vCPUs (AMD EPYC)."]}